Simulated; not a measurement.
{"material": "P2₁/c Bi₂O₃(10-1) on I4/mmm Sr₂TiO₄(001)", "family": "junctions of semiconductors and insulators", "design": {"substrate": "Sr2TiO4", "film": "Bi2O3", "fit": 1}, "method": "One abrupt interface between two stoichiometric slabs in vacuum, at 0 K, with the film strained to the substrate. Indices are on the axes of each space group's standard setting. Each crystal was relaxed beforehand in r²SCAN+rVV10 in VASP. The learned potential PET-MAD ranked its faces and endings, and with D3 chose the arrangement, and but for magnetic metals and some other magnets set the film's thinning and inner displacements and each slab's far face, which DFT holds as they are. r²SCAN+rVV10 in our DFT code (PAW, 480 eV, dipole correction) relaxed up to 6 Å on each side of the interface, and the same atoms of each slab alone, for up to three pairs of endings. The values are those of the pair with the highest work of separation less the cost of its two cuts, which is the potential's less what the bare slabs gain in DFT. Band edges are those of the unstrained bulk crystals in HSE06, plus any spin–orbit shift, lined up by the atoms' potentials in each slab's middle, and followed to the interface along any field there. The spin–orbit shifts of Bi₂O₃ are HSE06's own, on that build. They're how far the whole zone's edges move, against the mean potential, when the coupling is turned on. The spin–orbit shifts of Sr₂TiO₄ are from r²SCAN in VASP.", "check_against_measurements": {"summary": "The valence offsets were compared with published measurements on 103 pairs, whatever face was measured, and the conduction offsets on 40, many of them derived from measured gaps. They were 0.91 and 0.93 eV off (root mean square). Half of the valence offsets were within 0.38 eV, but 19 missed by over 1 eV, and the worst by 3.9 eV. Sorted afterwards, those with a face that is said to be made neutral by a partly filled plane, or with a warning of a field, did no better than predicting no change, and those with a gap of over 6 eV were about 1.2 eV off. The work and the dipole are unchecked. About a fifth of the library was added after this comparison: most of its magnets, ordered alloys and semimetals, every crystal of over 24 atoms, and those with Pr, Nd or a noble gas.", "properties": {"valence offset": {"bar": "missed, with a mean error in a change of 0.92 eV, against a bar of 0.35 and 1.76 for predicting no change", "least_change_taken_as_resolved": "0.95 eV"}, "conduction offset": {"bar": "missed, with a mean error in a change of 0.70 eV, against a bar of 0.35 and 1.42 for predicting no change", "least_change_taken_as_resolved": "0.95 eV"}}}, "known_limit": "Our DFT code often warns that a k-mesh, which is shifted off Γ, lacks the crystal's symmetry. For 107 bulk crystals with that warning, the HSE06 gaps were within 0.1 eV of VASP's. Its effect on the slabs is untested.", "warnings": ["Nothing tests how far the two crystals would react in time, or whether this interface could be grown. Other faces, endings or oxygen contents can give very different values."], "caution": "Some of these results are doubtful; see the notes after them.", "substrate": {"formula": "Sr2TiO4", "space_group": "I4/mmm", "lattice_lengths_A": [3.881, 3.881, 12.579], "face": "(001)", "cells_in_the_ending": 1, "outer_planes_before_relaxing": "SrO, TiO₂ at 2.0 Å", "on_the_relaxed_bare_face": "each element's outermost atom lies at a depth of 0.0 Å for O, 0.2 Å for Sr and 1.9 Å for Ti", "hse06_gap_eV": 3.53, "r2scan_rvv10_gap_without_spin_orbit_coupling_eV": 2.43, "spin_orbit_coupling_included": true, "bare_ionisation_energy_eV": 4.86, "bare_electron_affinity_eV": 1.33}, "film": {"formula": "Bi2O3", "space_group": "P2_1/c", "lattice_lengths_A": [5.869, 8.058, 7.445], "face": "(10-1)", "cells_in_the_ending": 1, "outer_planes_before_relaxing": "BiO, BiO at 0.7 Å, O at 1.0 Å, O₂ at 1.9 Å (the cut goes through a plane of Bi₂O₂, and leaves it partly filled, with BiO)", "on_the_relaxed_bare_face": "each element's outermost atom lies at a depth of 0.0 Å for O and 0.1 Å for Bi", "note": "The lattice lengths are the unstrained crystal's, and the bare levels the strained film's.", "hse06_gap_eV": 2.94, "r2scan_rvv10_gap_without_spin_orbit_coupling_eV": 2.6, "spin_orbit_coupling_included": true, "bare_ionisation_energy_eV": 5.43, "bare_electron_affinity_eV": 2.49}, "fit": "1 cell of Bi₂O₃(10-1) on 4 of Sr₂TiO₄(001), with [010] along [010], in 60.3 Å² and 154 atoms; the film is strained by +3.6% and −3.7% in the plane and +0.2% along its normal", "values": {"valence_offset_eV": 0.85, "conduction_offset_eV": 0.25, "work_of_separation_J_per_m2": 0.67, "shortest_distance_across_A": 2.25, "interface_dipole_eV": 1.42, "alignment": "staggered (type II), with the lower conduction edge in Sr₂TiO₄ and the higher valence edge in Bi₂O₃"}, "standard_errors": {}, "definitions": {"valence_offset_eV": "The film's valence edge less the substrate's.", "conduction_offset_eV": "The film's conduction edge less the substrate's.", "work_of_separation_J_per_m2": "The energy to part the interface into two relaxed slabs, with the film still strained.", "shortest_distance_across_A": "The shortest distance between an atom of the substrate and one of the film.", "interface_dipole_eV": "How far joining raises the film's levels against the substrate's, from where a common vacuum level puts them."}, "search": ["the learned potential PET-MAD, with D3's dispersion, relaxed 32 placings, and has a work of separation of 0.67 J/m² for this one", "Sr₂TiO₄ ends, before relaxing and in one cell of its face, in SrO, TiO₂ at 2.0 Å", "Bi₂O₃ ends, before relaxing and in one cell of its face, in BiO, BiO at 0.7 Å, O at 1.0 Å, O₂ at 1.9 Å (the cut goes through a plane of Bi₂O₂, and leaves it partly filled, with BiO)"], "other_endings": [], "bonding": "shortest distance across 2.25 Å (Bi–O, the film's atom first); contacts within 1.17 times their covalent radii and 0.7 Å of both atoms' shortest: Bi–O 3.3 per nm² at 2.25–2.49 Å, O–Sr 5.0 per nm² at 2.42–2.90 Å", "structure": {"cell_A": [[7.763, 0.0, 0.0], [0.0, 7.763, 0.0], [0.0, 0.0, 50.4]], "symbols": "O Sr Ti O O Sr O O Sr Ti O O Sr O O Sr Ti O O Sr O O Sr Ti O O Sr O O Sr Ti O O Sr O O Sr Ti O O Sr O O Sr Ti O O Sr O O Sr Ti O O Sr O O Sr Ti O O Sr O O Sr Ti O O Sr O O Sr Ti O O Sr O O Sr Ti O O Sr O Bi O Bi O O O O Bi Bi O O Bi Bi O O O O Bi Bi O O Bi Bi O O O O Bi Bi O O Bi Bi O O O O Bi Bi O O Bi Bi O O O O Bi Bi O O Bi Bi O O O O Bi Bi O O Bi Bi O O O O Bi O Bi", "substrate_atoms": 84, "positions_from_the_learned_potential_A": [[7.76, 7.76, 6.58], [1.95, 1.95, 6.74], [0.0, 0.0, 8.52], [1.94, 0.0, 8.53], [7.76, 1.94, 8.53], [1.94, 1.94, 10.38], [7.76, 0.0, 10.53], [1.94, 1.94, 12.84], [0.0, 0.0, 13.0], [1.94, 1.94, 14.83], [0.0, 1.94, 14.83], [1.94, 0.0, 14.83], [0.0, 0.0, 16.66], [1.94, 1.94, 16.82], [0.04, 7.71, 19.16], [1.99, 1.96, 19.31], [7.76, 7.76, 21.05], [1.93, 0.03, 21.2], [7.76, 1.92, 21.11], [1.96, 1.83, 23.07], [3.92, 3.89, 23.06], [7.76, 3.88, 6.58], [1.95, 5.83, 6.74], [0.0, 3.89, 8.52], [1.94, 3.88, 8.53], [7.76, 5.82, 8.53], [1.94, 5.82, 10.38], [7.76, 3.88, 10.53], [1.94, 5.82, 12.84], [0.0, 3.88, 13.0], [1.94, 5.82, 14.83], [0.0, 5.82, 14.83], [1.94, 3.88, 14.83], [0.0, 3.88, 16.66], [1.94, 5.82, 16.82], [0.01, 3.91, 19.15], [1.98, 5.79, 19.29], [0.02, 3.87, 21.15], [1.93, 3.87, 21.18], [0.01, 5.84, 21.23], [2.09, 5.93, 22.86], [3.96, 0.01, 23.03], [3.87, 7.76, 6.58], [5.83, 1.95, 6.74], [3.88, 0.0, 8.52], [5.82, 0.0, 8.53], [3.88, 1.94, 8.53], [5.82, 1.94, 10.38], [3.88, 0.0, 10.53], [5.82, 1.94, 12.84], [3.88, 0.0, 13.0], [5.82, 1.94, 14.83], [3.88, 1.94, 14.83], [5.82, 0.0, 14.83], [3.88, 0.0, 16.66], [5.82, 1.94, 16.82], [3.85, 0.02, 19.12], [5.79, 1.98, 19.29], [3.93, 0.01, 21.14], [5.85, 0.01, 21.07], [3.89, 1.94, 21.12], [5.8, 1.94, 22.96], [7.6, 3.78, 23.06], [3.87, 3.88, 6.58], [5.83, 5.83, 6.74], [3.88, 3.89, 8.52], [5.82, 3.88, 8.53], [3.88, 5.82, 8.53], [5.82, 5.82, 10.38], [3.88, 3.88, 10.53], [5.82, 5.82, 12.84], [3.88, 3.88, 13.0], [5.82, 5.82, 14.83], [3.88, 5.82, 14.83], [5.82, 3.88, 14.83], [3.88, 3.88, 16.66], [5.82, 5.82, 16.82], [3.84, 3.87, 19.11], [5.8, 5.78, 19.31], [3.89, 3.87, 21.17], [5.82, 3.88, 21.07], [3.89, 5.83, 21.09], [5.82, 5.71, 23.08], [7.63, 0.11, 23.26], [1.68, 1.75, 43.69], [0.93, 7.4, 43.82], [2.53, 6.26, 43.13], [1.85, 4.1, 42.94], [3.32, 0.79, 42.76], [6.75, 5.16, 41.8], [0.68, 1.77, 41.88], [7.28, 7.34, 41.67], [4.81, 4.47, 41.1], [1.49, 6.36, 41.3], [5.37, 2.19, 40.98], [0.82, 3.93, 41.09], [3.61, 1.12, 40.55], [4.62, 6.72, 40.33], [2.81, 3.33, 40.07], [7.38, 7.59, 39.49], [5.49, 4.27, 39.1], [6.57, 2.3, 38.93], [1.57, 7.07, 38.45], [4.87, 1.09, 38.43], [0.97, 4.86, 38.37], [5.47, 6.66, 38.36], [2.67, 3.68, 37.89], [1.64, 1.65, 37.65], [3.51, 6.04, 37.4], [6.65, 2.57, 36.72], [0.76, 6.96, 36.48], [7.48, 4.93, 36.23], [4.68, 1.95, 35.76], [1.45, 3.78, 35.77], [5.31, 7.52, 35.66], [0.83, 1.51, 35.68], [3.61, 6.29, 35.2], [4.67, 4.34, 34.96], [2.76, 0.95, 34.72], [7.4, 5.24, 34.02], [5.5, 1.85, 33.78], [6.55, 7.66, 33.53], [1.57, 4.65, 33.06], [4.85, 6.43, 33.07], [0.95, 2.4, 32.96], [5.47, 4.24, 32.97], [2.67, 1.25, 32.5], [1.64, 6.99, 32.26], [3.51, 3.61, 32.01], [6.65, 0.14, 31.32], [0.76, 4.53, 31.09], [7.48, 2.5, 30.84], [4.7, 7.29, 30.37], [1.42, 1.33, 30.31], [5.34, 5.04, 30.22], [0.8, 6.8, 30.29], [3.57, 3.88, 29.78], [4.59, 1.86, 29.6], [2.79, 6.31, 29.38], [7.27, 2.84, 28.66], [5.53, 7.24, 28.41], [6.5, 4.98, 28.14], [1.62, 1.97, 27.77], [4.71, 3.95, 27.7], [0.98, 7.63, 27.57], [5.33, 1.64, 27.62], [2.83, 6.46, 27.15], [1.48, 4.6, 27.3], [3.42, 1.02, 26.85], [6.78, 5.22, 25.66], [0.71, 2.0, 25.7], [7.61, 7.66, 25.52], [1.6, 6.61, 25.13], [0.86, 4.26, 25.3]], "relaxed_positions_A": [[7.76, 7.76, 6.58], [1.95, 1.95, 6.74], [0.0, 0.0, 8.52], [1.94, 0.0, 8.53], [7.76, 1.94, 8.53], [1.94, 1.94, 10.38], [7.76, 0.0, 10.53], [1.94, 1.94, 12.84], [0.0, 0.0, 13.0], [1.94, 1.94, 14.83], [0.0, 1.94, 14.83], [1.94, 0.0, 14.83], [0.0, 0.0, 16.66], [1.94, 1.94, 16.82], [0.04, 7.74, 19.14], [1.99, 1.97, 19.3], [7.76, 7.77, 21.02], [1.93, 0.03, 21.18], [7.76, 1.93, 21.11], [1.97, 1.85, 23.06], [3.9, 3.9, 23.06], [7.76, 3.88, 6.58], [1.95, 5.83, 6.74], [0.0, 3.89, 8.52], [1.94, 3.88, 8.53], [7.76, 5.82, 8.53], [1.94, 5.82, 10.38], [7.76, 3.88, 10.53], [1.94, 5.82, 12.84], [0.0, 3.88, 13.0], [1.94, 5.82, 14.83], [0.0, 5.82, 14.83], [1.94, 3.88, 14.83], [0.0, 3.88, 16.66], [1.94, 5.82, 16.82], [0.0, 3.92, 19.14], [1.99, 5.8, 19.28], [0.02, 3.88, 21.13], [1.93, 3.88, 21.15], [0.01, 5.85, 21.2], [2.08, 5.93, 22.85], [3.95, 0.01, 23.02], [3.87, 7.76, 6.58], [5.83, 1.95, 6.74], [3.88, 0.0, 8.52], [5.82, 0.0, 8.53], [3.88, 1.94, 8.53], [5.82, 1.94, 10.38], [3.88, 0.0, 10.53], [5.82, 1.94, 12.84], [3.88, 0.0, 13.0], [5.82, 1.94, 14.83], [3.88, 1.94, 14.83], [5.82, 0.0, 14.83], [3.88, 0.0, 16.66], [5.82, 1.94, 16.82], [3.86, 0.02, 19.11], [5.79, 1.99, 19.28], [3.93, 0.01, 21.13], [5.85, 0.02, 21.07], [3.9, 1.95, 21.11], [5.82, 1.95, 22.94], [7.63, 3.81, 23.06], [3.87, 3.88, 6.58], [5.83, 5.83, 6.74], [3.88, 3.89, 8.52], [5.82, 3.88, 8.53], [3.88, 5.82, 8.53], [5.82, 5.82, 10.38], [3.88, 3.88, 10.53], [5.82, 5.82, 12.84], [3.88, 3.88, 13.0], [5.82, 5.82, 14.83], [3.88, 5.82, 14.83], [5.82, 3.88, 14.83], [3.88, 3.88, 16.66], [5.82, 5.82, 16.82], [3.85, 3.88, 19.1], [5.8, 5.79, 19.3], [3.89, 3.88, 21.17], [5.82, 3.89, 21.09], [3.9, 5.83, 21.08], [5.82, 5.72, 23.08], [7.63, 0.11, 23.27], [1.66, 1.72, 43.69], [0.91, 7.38, 43.82], [2.51, 6.24, 43.13], [1.83, 4.08, 42.94], [3.3, 0.77, 42.76], [6.73, 5.14, 41.8], [0.66, 1.75, 41.88], [7.26, 7.32, 41.68], [4.79, 4.45, 41.1], [1.46, 6.33, 41.3], [5.35, 2.17, 40.98], [0.8, 3.91, 41.09], [3.59, 1.09, 40.55], [4.6, 6.69, 40.33], [2.79, 3.31, 40.07], [7.36, 7.57, 39.49], [5.47, 4.25, 39.1], [6.55, 2.28, 38.93], [1.55, 7.05, 38.45], [4.85, 1.07, 38.43], [0.95, 4.84, 38.37], [5.45, 6.63, 38.36], [2.65, 3.66, 37.89], [1.62, 1.63, 37.65], [3.49, 6.01, 37.41], [6.63, 2.55, 36.72], [0.74, 6.94, 36.48], [7.46, 4.9, 36.23], [4.66, 1.92, 35.76], [1.43, 3.76, 35.77], [5.29, 7.49, 35.66], [0.81, 1.49, 35.68], [3.58, 6.26, 35.2], [4.64, 4.32, 34.96], [2.74, 0.93, 34.72], [7.38, 5.21, 34.02], [5.48, 1.83, 33.78], [6.53, 7.63, 33.53], [1.55, 4.62, 33.06], [4.83, 6.4, 33.07], [0.93, 2.38, 32.96], [5.45, 4.21, 32.97], [2.65, 1.22, 32.5], [1.62, 6.96, 32.26], [3.49, 3.58, 32.01], [6.63, 0.12, 31.33], [0.74, 4.5, 31.09], [7.46, 2.47, 30.84], [4.69, 7.25, 30.38], [1.4, 1.3, 30.31], [5.31, 5.03, 30.24], [0.78, 6.77, 30.29], [3.56, 3.85, 29.79], [4.61, 1.87, 29.62], [2.76, 6.3, 29.38], [7.26, 2.79, 28.66], [5.54, 7.23, 28.44], [6.5, 4.95, 28.1], [1.61, 1.93, 27.8], [4.7, 3.92, 27.71], [0.95, 7.61, 27.58], [5.33, 1.62, 27.64], [2.81, 6.42, 27.18], [1.42, 4.6, 27.33], [3.4, 0.96, 26.95], [6.76, 5.12, 25.68], [0.73, 1.94, 25.68], [7.61, 7.66, 25.51], [1.58, 6.56, 25.13], [0.85, 4.24, 25.31]], "largest_force_eV_per_A": 0.053}, "notes_on_the_results": {"warnings": ["Bi₂O₃'s bare levels, and so the dipole, are those of its partly filled plane, and may be far from a real surface's. So may the line-up, where the crystals hardly bond.", "The comparison with measurements had no search of the whole zone, and took every spin–orbit shift from r²SCAN, so it doesn't test how the edges of Bi₂O₃ are found here."]}, "run_times": ["structure search with the learned potential PET-MAD and D3 (154 atoms): 351 s on 16 vCPUs (AMD EPYC).", "r²SCAN+rVV10 potentials and edges of a bulk crystal in our DFT code, 2 runs (7 to 20 atoms): 4 to 8 s each on 16 vCPUs (AMD EPYC).", "HSE06 band edges of a bulk crystal in our DFT code (7 atoms): 5 s on 16 vCPUs (AMD EPYC).", "HSE06 band edges of a bulk crystal in our DFT code (20 atoms): 19 s on 60 vCPUs (Intel Xeon).", "r²SCAN+rVV10 relaxation of a slab in our DFT code, 3 runs (70 to 154 atoms): 51 to 323 s each on 16 vCPUs (AMD EPYC, Intel Xeon).", "r²SCAN+rVV10 single point of a slab in our DFT code, 3 runs (70 to 154 atoms): 49 to 283 s each on 16 vCPUs (AMD EPYC, Intel Xeon).", "HSE06 band edges of Sr₂TiO₄, at listed points and over the zone, in our DFT code (7 atoms): 10 s on 16 vCPUs (AMD EPYC).", "HSE06 band edges of Bi₂O₃, at listed points and over the zone, in our DFT code (20 atoms): 18 s on 16 vCPUs (AMD EPYC).", "HSE06 band edges of Bi₂O₃ over the zone, without and with spin–orbit coupling, each started from r²SCAN, in our DFT code (20 atoms): 169 s on 16 vCPUs (Intel Xeon)."]}